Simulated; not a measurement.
{"series": "Pairs of Ge on a site of Ga with a defect on a site of Ga in wurtzite GaN, at the charge +1", "what_changes": "the partner", "about": "These values are gathered from the members' own records, and the series may have further members that aren't given here. A pair of members is compared in the methods that have both. The methods disagree on it if two put it in opposite orders, each by more than any stated margin, and it's otherwise too close to tell if one is within that margin. Signs are counted likewise. A percentage is null where the mean size is within the margin. Agreement between methods doesn't show that they're right.", "quantities": [{"quantity": "the relaxation volume with the Fermi level tied to the conduction band's edge, in Å³", "methods_and_checks": ["Plane-wave PAW DFT, from supercells' stresses, with each method on its own lattice. Against measurements, and as a share of their mean size, HSE06 missed the volumes of 12 dopants in Si, Ge, GaAs and diamond by 20% on average, the pressure shifts of 16 levels in Si, Ge, GaAs and InP by 19%, and the traceless dipoles of 6 defects in Si and diamond by 26%, with every clear sign right. Most of those levels' shifts are largely the band's own. No other host was checked, and so no oxide or nitride."], "members": [{"member": "Ca on a site of Ga", "HSE06": 16.3, "DD-r²SCAN": 16.2, "HSEsol": 15.6}, {"member": "Cd on a site of Ga", "HSE06": 13.7, "DD-r²SCAN": 13.7, "HSEsol": 12.9}, {"member": "Fe on a site of Ga", "HSE06": 6.2, "DD-r²SCAN": 6.3, "r²SCAN": 6.1}, {"member": "Li on a site of Ga", "HSE06": 8.6, "DD-r²SCAN": 8.5, "HSEsol": 8.0}, {"member": "Mn on a site of Ga", "HSE06": 6.6, "DD-r²SCAN": 6.8, "r²SCAN": 6.5}], "agreement": {"margin": 0.7, "all methods": {"on_each_member's_sign": {"agree": 5, "disagree": 0}, "on_each_pair's_order": {"agree": 9, "disagree": 0, "too_close_to_tell": 1}}, "DD-r²SCAN against HSE06": {"on_each_member's_sign": {"agree": 5, "disagree": 0}, "on_each_pair's_order": {"agree": 9, "disagree": 0, "too_close_to_tell": 1}, "mean_difference": 0.02, "mean_absolute_difference_as_percent_of_the_mean_size": 1.0, "mean_absolute_difference_in_changes_between_members_as_percent_of_their_mean_size": 2.9}, "HSEsol against HSE06": {"on_each_member's_sign": {"agree": 3, "disagree": 0}, "on_each_pair's_order": {"agree": 3, "disagree": 0}, "mean_difference": -0.7, "mean_absolute_difference_as_percent_of_the_mean_size": 5.4, "mean_absolute_difference_in_changes_between_members_as_percent_of_their_mean_size": 2.6}, "r²SCAN against HSE06": {"on_each_member's_sign": {"agree": 2, "disagree": 0}, "on_each_pair's_order": {"agree": 0, "disagree": 0, "too_close_to_tell": 1}, "mean_difference": -0.1, "mean_absolute_difference_as_percent_of_the_mean_size": 1.6, "mean_absolute_difference_in_changes_between_members_as_percent_of_their_mean_size": null}}}]}